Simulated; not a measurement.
{"material": "R-3c Fe₂O₃(0001) on P6₃/mmc AgCoO₂(0001)", "family": "junctions of semiconductors and insulators", "design": {"substrate": "AgCoO2", "film": "Fe2O3", "fit": 1}, "method": "One abrupt interface between two stoichiometric slabs in vacuum, at 0 K, with the film strained to the substrate. Indices are on the axes of each space group's standard setting. Each crystal was relaxed beforehand in r²SCAN+rVV10 in VASP. The learned potential PET-MAD ranked its faces and endings, and with D3 chose the arrangement, and but for magnetic metals and some other magnets set the film's thinning and inner displacements and each slab's far face, which DFT holds as they are. r²SCAN+rVV10 in our DFT code (PAW, 480 eV, dipole correction) relaxed up to 6 Å on each side of the interface, and the same atoms of each slab alone, for up to three pairs of endings. The values are those of the pair with the highest work of separation less the cost of its two cuts, which is the potential's less what the bare slabs gain in DFT. Band edges are those of the unstrained bulk crystals in HSE06, plus any spin–orbit shift from r²SCAN in VASP, lined up by the atoms' potentials in each slab's middle, and followed to the interface along any field there.", "check_against_measurements": {"summary": "The valence offsets were compared with published measurements on 103 pairs, whatever face was measured, and the conduction offsets on 40, many of them derived from measured gaps. They were 0.91 and 0.93 eV off (root mean square). Half of the valence offsets were within 0.38 eV, but 19 missed by over 1 eV, and the worst by 3.9 eV. Sorted afterwards, those with a face that is said to be made neutral by a partly filled plane, or with a warning of a field, did no better than predicting no change, and those with a gap of over 6 eV were about 1.2 eV off. The work and the dipole are unchecked. About a fifth of the library was added after this comparison: most of its magnets, ordered alloys and semimetals, every crystal of over 24 atoms, and those with Pr, Nd or a noble gas.", "properties": {"valence offset": {"bar": "missed, with a mean error in a change of 0.92 eV, against a bar of 0.35 and 1.76 for predicting no change", "least_change_taken_as_resolved": "0.95 eV"}, "conduction offset": {"bar": "missed, with a mean error in a change of 0.70 eV, against a bar of 0.35 and 1.42 for predicting no change", "least_change_taken_as_resolved": "0.95 eV"}}}, "known_limit": "Our DFT code often warns that a k-mesh, which is shifted off Γ, lacks the crystal's symmetry. For 107 bulk crystals with that warning, the HSE06 gaps were within 0.1 eV of VASP's. Its effect on the slabs is untested.", "warnings": ["HSE06 can miss a magnet's gap by over 1 eV. It makes those of iron(III)'s and chromium(III)'s oxides too wide, and those of manganese(II)'s compounds too narrow.", "Nothing tests how far the two crystals would react in time, or whether this interface could be grown. Other faces, endings or oxygen contents can give very different values."], "caution": "Some of these results are doubtful; see the notes after them.", "substrate": {"formula": "AgCoO2", "space_group": "P6_3/mmc", "lattice_lengths_A": [2.853, 2.853, 12.242], "face": "(0001)", "cells_in_the_ending": 2, "outer_planes_before_relaxing": "Ag, O₂ at 2.1 Å", "on_the_relaxed_bare_face": "each element's outermost atom lies at a depth of 0.0 Å for Ag, 1.7 Å for O and 2.7 Å for Co", "hse06_gap_eV": 2.8, "r2scan_rvv10_gap_without_spin_orbit_coupling_eV": 1.12, "spin_orbit_coupling_included": true, "bare_ionisation_energy_eV": 5.26, "bare_electron_affinity_eV": 2.47}, "film": {"formula": "Fe2O3", "space_group": "R-3c", "lattice_lengths_A": [4.993, 4.993, 13.698], "face": "(0001)", "cells_in_the_ending": 1, "outer_planes_before_relaxing": "Fe, O₃ at 0.8 Å, Fe at 1.7 Å, Fe at 2.3 Å", "on_the_relaxed_bare_face": "each element's outermost atom lies at a depth of 0.0 Å for Fe and 0.4 Å for O", "space_group_note": "The group is that without the spins. The cell was relaxed in a magnetic order of lower symmetry.", "note": "The lattice lengths are the unstrained crystal's, and the bare levels the strained film's.", "hse06_gap_eV": 3.44, "r2scan_rvv10_gap_without_spin_orbit_coupling_eV": 1.54, "spin_orbit_coupling_included": false, "bare_ionisation_energy_eV": 5.65, "bare_electron_affinity_eV": 2.21}, "fit": "2 cells of Fe₂O₃(0001) on 6 of AgCoO₂(0001), with [1-210] along [1-100], in 42.3 Å² and 196 atoms; the film is strained by −1.0% and −1.0% in the plane and +0.7% along its normal", "values": {"valence_offset_eV": -0.73, "conduction_offset_eV": -0.08, "work_of_separation_J_per_m2": 1.56, "shortest_distance_across_A": 2.11, "interface_dipole_eV": -0.34, "alignment": "between types I and II, as the two conduction edges are nearly level"}, "standard_errors": {}, "definitions": {"valence_offset_eV": "The film's valence edge less the substrate's.", "conduction_offset_eV": "The film's conduction edge less the substrate's.", "work_of_separation_J_per_m2": "The energy to part the interface into two relaxed slabs, with the film still strained.", "shortest_distance_across_A": "The shortest distance between an atom of the substrate and one of the film.", "interface_dipole_eV": "How far joining raises the film's levels against the substrate's, from where a common vacuum level puts them."}, "search": ["the learned potential PET-MAD, with D3's dispersion, relaxed 32 placings, and has a work of separation of 1.37 J/m² for this one", "AgCoO₂(0001) is made neutral by a partly filled outer plane, and ends, before relaxing and in 2 cells of its face, in Ag, O₂ at 2.1 Å", "Fe₂O₃ ends, before relaxing and in one cell of its face, in Fe, O₃ at 0.8 Å, Fe at 1.7 Å, Fe at 2.3 Å", "the potential has no spin, and was given Ga in place of Fe"], "other_endings": [], "bonding": "shortest distance across 2.11 Å (O–Ag, the film's atom first); contacts within 1.17 times their covalent radii and 0.7 Å of both atoms' shortest: O–Ag 7.1 per nm² at 2.11–2.27 Å, Fe–Ag 2.4 per nm² at 2.73 Å", "magnetism": ["bulk Fe₂O₃ is antiferromagnetic, with 3.9 µB on Fe, which came lowest from 10 collinear starts in VASP's r²SCAN before it was relaxed, by 102 meV for each magnetic atom; longer and non-collinear orders weren't tried, and the real crystal's may differ", "in our DFT code's spheres, which differ from VASP's, its magnetic atoms nearest the interface have 3.2 µB on Fe, against 3.3 µB on Fe at the bare face; inside the slab they have 3.7 µB on Fe", "Fe₂O₃'s cells are counted as magnetic ones, and its slab's moments needn't cancel", "with spins started as in the bulk, the joined cell has 0.0 µB, and its parts 0.0"], "moments_of_the_structures_atoms_bohr_magnetons": [-0.0, 0.0, -0.0, 0.0, 0.0, 0.0, 0.0, -0.0, 0.0, 0.0, 0.0, 0.0, 0.0, 0.0, 0.0, 0.0, 0.0, 0.0, 0.0, 0.0, 0.0, 0.0, 0.0, 0.0, 0.0, 0.0, 0.01, 0.08, 0.13, 0.02, 0.04, 0.03, -0.0, 0.0, -0.0, 0.0, 0.0, 0.0, 0.0, 0.0, 0.0, 0.0, 0.0, 0.0, 0.0, 0.0, 0.0, 0.0, 0.0, 0.0, 0.0, 0.0, 0.0, 0.0, 0.0, 0.0, 0.0, 0.0, 0.01, 0.08, 0.05, 0.02, 0.04, 0.03, 0.0, -0.0, -0.0, 0.0, 0.0, 0.0, -0.0, -0.0, 0.0, 0.0, 0.0, 0.0, 0.0, 0.0, 0.0, 0.0, 0.0, 0.0, 0.0, 0.0, 0.0, 0.0, 0.0, 0.0, 0.0, 0.0, 0.01, 0.06, 0.05, 0.03, 0.02, 0.03, 3.3, -0.02, -0.01, -0.02, -3.61, -3.73, 0.03, 0.03, 0.03, 3.65, 3.67, 0.0, -0.0, 0.0, -3.66, -3.67, 0.0, -0.0, 0.0, 3.67, 3.67, 0.0, -0.0, 0.0, -3.67, -3.67, 0.0, -0.0, 0.0, 3.67, 3.67, 0.0, -0.0, 0.0, -3.67, -3.67, 0.0, 0.0, 0.0, 3.66, 3.67, 0.01, -0.0, 0.0, -3.71, -3.65, -0.03, -0.01, -0.01, 3.24, 3.3, -0.02, -0.01, -0.02, -3.61, -3.73, 0.03, 0.03, 0.03, 3.65, 3.67, 0.0, -0.0, 0.0, -3.66, -3.67, 0.0, -0.0, 0.0, 3.67, 3.67, 0.0, -0.0, 0.0, -3.67, -3.67, 0.0, -0.0, 0.0, 3.67, 3.67, 0.0, -0.0, 0.0, -3.67, -3.67, 0.01, -0.0, -0.0, 3.67, 3.66, -0.01, 0.0, 0.0, -3.72, -3.66, -0.01, -0.03, -0.05, 3.23], "structure": {"cell_A": [[0.0, 4.941, 0.0], [-8.559, 0.0, 0.0], [0.0, 0.0, 60.48]], "symbols": "Ag O O Co Co O O Ag Ag O O Co Co O O Ag Ag O O Co Co O O Ag Ag O O Co Co O O Ag Ag O O Co Co O O Ag Ag O O Co Co O O Ag Ag O O Co Co O O Ag Ag O O Co Co O O Ag Ag O O Co Co O O Ag Ag O O Co Co O O Ag Ag O O Co Co O O Ag Ag O O Co Co O O Ag Fe O O O Fe Fe O O O Fe Fe O O O Fe Fe O O O Fe Fe O O O Fe Fe O O O Fe Fe O O O Fe Fe O O O Fe Fe O O O Fe Fe O O O Fe Fe O O O Fe Fe O O O Fe Fe O O O Fe Fe O O O Fe Fe O O O Fe Fe O O O Fe Fe O O O Fe Fe O O O Fe Fe O O O Fe Fe O O O Fe", "substrate_atoms": 96, "positions_from_the_learned_potential_A": [[-4.27, 0.67, 6.94], [-4.28, 4.15, 8.67], [-5.71, 1.62, 8.63], [-5.71, 0.0, 9.62], [-4.28, 2.48, 9.57], [-4.28, 0.84, 10.55], [-5.71, 3.28, 10.53], [-4.28, 0.82, 12.64], [-5.71, 3.29, 12.64], [-4.28, 0.82, 14.74], [-5.71, 3.29, 14.74], [-5.71, 0.0, 15.7], [-4.28, 2.47, 15.7], [-4.28, 4.12, 16.66], [-5.71, 1.65, 16.66], [-4.28, 4.12, 18.76], [-5.71, 1.65, 18.76], [-4.28, 4.12, 20.86], [-5.71, 1.65, 20.86], [-5.71, 0.0, 21.82], [-4.28, 2.47, 21.82], [-4.28, 0.82, 22.78], [-5.71, 3.29, 22.78], [-4.28, 0.82, 24.88], [-5.71, 3.29, 24.88], [-4.28, 0.82, 26.97], [-5.71, 3.31, 26.96], [-5.71, 0.01, 27.94], [-4.28, 2.47, 27.89], [-4.28, 4.1, 28.88], [-5.7, 1.68, 28.86], [-5.78, 3.26, 30.61], [-1.42, 0.67, 6.94], [-1.43, 4.15, 8.67], [-2.85, 1.62, 8.63], [-2.85, 0.0, 9.62], [-1.43, 2.48, 9.57], [-1.43, 0.84, 10.55], [-2.85, 3.28, 10.53], [-1.43, 0.82, 12.64], [-2.85, 3.29, 12.64], [-1.43, 0.82, 14.74], [-2.85, 3.29, 14.74], [-2.85, 0.0, 15.7], [-1.43, 2.47, 15.7], [-1.43, 4.12, 16.66], [-2.85, 1.65, 16.66], [-1.43, 4.12, 18.76], [-2.85, 1.65, 18.76], [-1.43, 4.12, 20.86], [-2.85, 1.65, 20.86], [-2.85, 0.0, 21.82], [-1.43, 2.47, 21.82], [-1.43, 0.82, 22.78], [-2.85, 3.29, 22.78], [-1.43, 0.82, 24.88], [-2.85, 3.29, 24.88], [-1.42, 0.81, 26.98], [-2.85, 3.31, 26.96], [-2.85, 0.0, 27.93], [-1.43, 2.48, 27.9], [-1.45, 4.1, 28.89], [-2.86, 1.68, 28.85], [-2.75, 3.17, 30.59], [-7.12, 0.67, 6.94], [-7.13, 4.15, 8.67], [-0.0, 1.62, 8.63], [-0.0, 0.0, 9.62], [-7.13, 2.48, 9.57], [-7.13, 0.84, 10.55], [-0.0, 3.28, 10.53], [-7.13, 0.82, 12.64], [-0.0, 3.29, 12.64], [-7.13, 0.82, 14.74], [-0.0, 3.29, 14.74], [0.0, 0.0, 15.7], [-7.13, 2.47, 15.7], [-7.13, 4.12, 16.66], [-8.56, 1.65, 16.66], [-7.13, 4.12, 18.76], [-8.56, 1.65, 18.76], [-7.13, 4.12, 20.86], [-8.56, 1.65, 20.86], [0.0, 0.0, 21.82], [-7.13, 2.47, 21.82], [-7.13, 0.82, 22.78], [-0.0, 3.29, 22.78], [-7.13, 0.82, 24.88], [-0.0, 3.29, 24.88], [-7.14, 0.81, 26.98], [-8.56, 3.31, 26.97], [-8.56, 4.93, 27.95], [-7.13, 2.48, 27.9], [-7.11, 4.1, 28.89], [-0.0, 1.66, 28.84], [-0.02, 2.17, 30.82], [-2.8, 4.62, 53.54], [-0.08, 1.32, 53.38], [-1.31, 3.69, 53.38], [-2.74, 1.44, 53.39], [-8.5, 4.62, 52.48], [-1.37, 2.15, 52.13], [-1.27, 0.45, 51.12], [-8.51, 3.09, 51.13], [-7.18, 0.43, 51.13], [-7.08, 2.15, 50.26], [-8.51, 4.62, 49.71], [-1.49, 3.84, 48.88], [-2.83, 1.18, 48.84], [-8.37, 1.42, 48.88], [-1.38, 2.14, 48.02], [-2.81, 4.62, 47.41], [-2.7, 2.92, 46.55], [-1.36, 0.64, 46.59], [-0.1, 2.87, 46.56], [-8.51, 4.61, 45.72], [-1.38, 2.15, 45.11], [-7.2, 3.84, 44.28], [-8.54, 1.18, 44.24], [-1.24, 3.89, 44.28], [-7.08, 2.14, 43.42], [-8.51, 4.62, 42.81], [-8.4, 2.92, 41.96], [-2.78, 3.11, 41.99], [-1.53, 0.4, 41.96], [-1.38, 2.14, 41.13], [-2.8, 4.62, 40.52], [-0.06, 1.37, 39.69], [-1.4, 3.65, 39.65], [-2.66, 1.42, 39.68], [-8.51, 4.61, 38.83], [-1.38, 2.15, 38.22], [-1.27, 0.45, 37.36], [-8.49, 3.11, 37.4], [-7.23, 0.4, 37.36], [-7.08, 2.13, 36.59], [-8.52, 4.61, 36.01], [-1.47, 3.84, 35.09], [-2.81, 1.19, 35.11], [-8.42, 1.37, 35.09], [-1.41, 2.13, 34.18], [-2.84, 4.62, 33.79], [-2.69, 2.97, 32.88], [-1.47, 0.61, 32.84], [-8.56, 2.85, 32.84], [-8.51, 4.65, 32.72], [-7.08, 2.15, 53.54], [-4.36, 3.79, 53.38], [-5.59, 1.22, 53.38], [-7.02, 3.91, 53.39], [-4.22, 2.15, 52.48], [-5.65, 4.62, 52.13], [-5.55, 2.92, 51.12], [-4.23, 0.62, 51.13], [-2.9, 2.9, 51.13], [-2.8, 4.62, 50.26], [-4.23, 2.15, 49.71], [-5.77, 1.37, 48.88], [-7.11, 3.65, 48.84], [-4.09, 3.89, 48.88], [-5.66, 4.61, 48.02], [-7.09, 2.15, 47.41], [-6.98, 0.45, 46.55], [-5.64, 3.11, 46.59], [-4.38, 0.4, 46.56], [-4.23, 2.14, 45.72], [-5.66, 4.62, 45.11], [-2.92, 1.37, 44.28], [-4.26, 3.65, 44.24], [-5.51, 1.42, 44.28], [-2.8, 4.61, 43.42], [-4.24, 2.15, 42.81], [-4.12, 0.45, 41.96], [-7.06, 0.64, 41.99], [-5.8, 2.87, 41.96], [-5.66, 4.61, 41.13], [-7.08, 2.15, 40.52], [-4.34, 3.84, 39.69], [-5.68, 1.18, 39.65], [-6.94, 3.89, 39.68], [-4.23, 2.14, 38.83], [-5.66, 4.62, 38.22], [-5.55, 2.92, 37.36], [-4.21, 0.64, 37.4], [-2.95, 2.87, 37.36], [-2.82, 4.61, 36.57], [-4.24, 2.14, 35.99], [-5.77, 1.36, 35.14], [-7.1, 3.68, 35.07], [-4.13, 3.86, 35.12], [-5.64, 4.62, 34.14], [-7.06, 2.13, 33.84], [-6.94, 0.52, 32.82], [-5.71, 3.06, 32.89], [-4.3, 0.37, 32.83], [-4.23, 2.1, 32.39]], "relaxed_positions_A": [[-4.27, 0.67, 6.94], [-4.28, 4.15, 8.67], [-5.71, 1.62, 8.63], [-5.71, 0.0, 9.62], [-4.28, 2.48, 9.57], [-4.28, 0.84, 10.55], [-5.71, 3.28, 10.53], [-4.28, 0.82, 12.64], [-5.71, 3.29, 12.64], [-4.28, 0.82, 14.74], [-5.71, 3.29, 14.74], [-5.71, 0.0, 15.7], [-4.28, 2.47, 15.7], [-4.28, 4.12, 16.66], [-5.71, 1.65, 16.66], [-4.28, 4.12, 18.76], [-5.71, 1.65, 18.76], [-4.28, 4.12, 20.86], [-5.71, 1.65, 20.86], [-5.71, 0.0, 21.82], [-4.28, 2.47, 21.82], [-4.28, 0.82, 22.78], [-5.71, 3.29, 22.78], [-4.28, 0.82, 24.88], [-5.71, 3.29, 24.88], [-4.28, 0.87, 26.99], [-5.7, 3.35, 26.99], [-5.69, 0.06, 27.96], [-4.28, 2.51, 27.95], [-4.27, 4.14, 28.92], [-5.69, 1.71, 28.9], [-6.1, 3.71, 30.74], [-1.42, 0.67, 6.94], [-1.43, 4.15, 8.67], [-2.85, 1.62, 8.63], [-2.85, 0.0, 9.62], [-1.43, 2.48, 9.57], [-1.43, 0.84, 10.55], [-2.85, 3.28, 10.53], [-1.43, 0.82, 12.64], [-2.85, 3.29, 12.64], [-1.43, 0.82, 14.74], [-2.85, 3.29, 14.74], [-2.85, 0.0, 15.7], [-1.43, 2.47, 15.7], [-1.43, 4.12, 16.66], [-2.85, 1.65, 16.66], [-1.43, 4.12, 18.76], [-2.85, 1.65, 18.76], [-1.43, 4.12, 20.86], [-2.85, 1.65, 20.86], [-2.85, 0.0, 21.82], [-1.43, 2.47, 21.82], [-1.43, 0.82, 22.78], [-2.85, 3.29, 22.78], [-1.43, 0.82, 24.88], [-2.85, 3.29, 24.88], [-1.43, 0.85, 26.98], [-2.85, 3.35, 26.99], [-2.86, 0.05, 27.96], [-1.43, 2.51, 27.92], [-1.43, 4.15, 28.89], [-2.86, 1.72, 28.89], [-2.69, 3.42, 30.63], [-7.12, 0.67, 6.94], [-7.13, 4.15, 8.67], [-0.0, 1.62, 8.63], [-0.0, 0.0, 9.62], [-7.13, 2.48, 9.57], [-7.13, 0.84, 10.55], [-0.0, 3.28, 10.53], [-7.13, 0.82, 12.64], [0.0, 3.29, 12.64], [-7.13, 0.82, 14.74], [0.0, 3.29, 14.74], [0.0, 0.0, 15.7], [-7.13, 2.47, 15.7], [-7.13, 4.12, 16.66], [-8.56, 1.65, 16.66], [-7.13, 4.12, 18.76], [-8.56, 1.65, 18.76], [-7.13, 4.12, 20.86], [-8.56, 1.65, 20.86], [0.0, 0.0, 21.82], [-7.13, 2.47, 21.82], [-7.13, 0.82, 22.78], [0.0, 3.29, 22.78], [-7.13, 0.82, 24.88], [0.0, 3.29, 24.88], [-7.12, 0.86, 26.99], [-8.55, 3.34, 26.98], [-8.56, 4.97, 27.95], [-7.11, 2.51, 27.93], [-7.11, 4.15, 28.88], [0.0, 1.68, 28.84], [-0.08, 1.98, 30.84], [-2.81, 4.4, 53.58], [-0.09, 1.1, 53.43], [-1.32, 3.47, 53.43], [-2.74, 1.22, 53.43], [-8.51, 4.4, 52.52], [-1.38, 1.93, 52.18], [-1.28, 0.23, 51.16], [-8.52, 2.87, 51.18], [-7.19, 0.21, 51.17], [-7.09, 1.92, 50.3], [-8.52, 4.4, 49.76], [-1.5, 3.62, 48.93], [-2.84, 0.95, 48.89], [-8.37, 1.19, 48.92], [-1.38, 1.92, 48.07], [-2.82, 4.4, 47.46], [-2.7, 2.69, 46.6], [-1.36, 0.42, 46.64], [-0.11, 2.65, 46.6], [-8.52, 4.38, 45.77], [-1.39, 1.93, 45.16], [-7.2, 3.62, 44.33], [-8.54, 0.95, 44.29], [-1.24, 3.66, 44.33], [-7.09, 1.92, 43.47], [-8.52, 4.4, 42.86], [-8.41, 2.69, 42.0], [-2.79, 2.89, 42.04], [-1.53, 0.18, 42.01], [-1.39, 1.91, 41.17], [-2.81, 4.4, 40.56], [-0.07, 1.15, 39.73], [-1.41, 3.42, 39.69], [-2.67, 1.19, 39.73], [-8.52, 4.39, 38.88], [-1.39, 1.93, 38.26], [-1.28, 0.22, 37.41], [-8.5, 2.89, 37.44], [-7.24, 0.18, 37.41], [-7.1, 1.91, 36.59], [-8.52, 4.39, 35.95], [-1.5, 3.6, 35.11], [-2.82, 0.98, 35.09], [-8.44, 1.17, 35.12], [-1.4, 1.91, 34.15], [-2.82, 4.4, 33.72], [-2.74, 2.72, 32.79], [-1.43, 0.37, 32.8], [-8.58, 2.68, 32.84], [-8.52, 4.43, 32.26], [-7.09, 1.93, 53.58], [-4.36, 3.57, 53.43], [-5.6, 0.99, 53.43], [-7.02, 3.69, 53.43], [-4.23, 1.93, 52.52], [-5.66, 4.4, 52.18], [-5.56, 2.7, 51.16], [-4.24, 0.4, 51.18], [-2.91, 2.68, 51.17], [-2.81, 4.39, 50.3], [-4.24, 1.93, 49.76], [-5.78, 1.15, 48.93], [-7.12, 3.42, 48.89], [-4.1, 3.66, 48.92], [-5.66, 4.39, 48.07], [-7.09, 1.93, 47.46], [-6.98, 0.22, 46.6], [-5.64, 2.89, 46.64], [-4.39, 0.18, 46.6], [-4.24, 1.91, 45.77], [-5.66, 4.4, 45.16], [-2.92, 1.15, 44.33], [-4.26, 3.42, 44.29], [-5.52, 1.19, 44.33], [-2.81, 4.39, 43.47], [-4.24, 1.93, 42.86], [-4.13, 0.22, 42.0], [-7.07, 0.42, 42.04], [-5.81, 2.65, 42.01], [-5.67, 4.38, 41.17], [-7.09, 1.93, 40.56], [-4.35, 3.62, 39.73], [-5.69, 0.95, 39.69], [-6.95, 3.66, 39.73], [-4.24, 1.92, 38.88], [-5.67, 4.4, 38.26], [-5.56, 2.69, 37.41], [-4.22, 0.42, 37.44], [-2.96, 2.65, 37.41], [-2.81, 4.39, 36.57], [-4.24, 1.93, 35.96], [-5.76, 1.13, 35.11], [-7.08, 3.45, 35.1], [-4.16, 3.63, 35.1], [-5.66, 4.39, 34.11], [-7.07, 1.91, 33.78], [-7.0, 0.26, 32.82], [-5.72, 2.81, 32.76], [-4.3, 0.13, 32.74], [-4.25, 1.86, 32.25]], "largest_force_eV_per_A": 0.061}, "notes_on_the_results": {"warnings": ["Alone, the slab of AgCoO₂ has states deep in its gap, as a face that isn't fully reconstructed does. Its bare levels, the dipole and the work may therefore be far from a real surface's, and so may the line-up where the crystals hardly bond.", "The joined cell has rearranged, moving an atom of Ag in AgCoO₂ by 2.1 Å, and another search could end elsewhere.", "Alone, the slab of AgCoO₂ has rearranged, moving an atom of Ag by 1.6 Å. Its bare levels are that slab's, and the work is measured against it."]}, "run_times": ["structure search with the learned potential PET-MAD and D3 (196 atoms): 387 s on 16 vCPUs (Intel Xeon).", "r²SCAN+rVV10 potentials and edges of a bulk crystal in our DFT code, 2 runs (8 to 10 atoms): 4 to 8 s each on 16 vCPUs (AMD EPYC).", "HSE06 band edges of a bulk crystal in our DFT code, 2 runs (8 to 10 atoms): 9 to 16 s each on 16 vCPUs (AMD EPYC).", "r²SCAN+rVV10 relaxation of a slab in our DFT code, 4 runs (96 to 196 atoms): 165 to 3,858 s each on 16 vCPUs (AMD EPYC, Intel Xeon).", "r²SCAN+rVV10 single point of a slab in our DFT code (196 atoms): 517 s on 60 vCPUs (Intel Xeon).", "r²SCAN+rVV10 single point of a slab in our DFT code, 2 runs (96 to 100 atoms): 149 to 185 s each on 16 vCPUs (Intel Xeon)."]}